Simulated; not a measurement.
{"formula": "SrZnAs2", "space_group": "Pnma", "property": "Bader charges", "method": {"name": "r²SCAN, with Bader's analysis of the density", "program": "our DFT code", "known_error": "In our tests on over 100 crystals, our DFT code's and VASP's mean charges of an element differed by 0.01 e in the median, and by about 0.3 e at most, in perchlorates, where our DFT code's match a calculation with all the electrons."}, "notes": ["Sites are numbered by element in the order of the structure's list, and are given only where an element's atoms differ by 0.05 e or more.", "A Bader charge is not an oxidation state: in a salt it's usually smaller, and in an alloy it also counts how the atoms share the space.", "Our own script averages the atoms' charges, and gives any maximum of the density on a bond between two like atoms of a non-metal or metalloid to those atoms.", "Electrons between the atoms, as in an electride, count as an atom's unless the density has a maximum there."], "caution": "The crystal's structure or ground state is in some doubt; see the notes after the results.", "values": {"mean_charges_e": {"Sr": 1.42, "Zn": 0.5, "As": -0.96}, "charges_of_unlike_sites_e": {"As1": -0.67, "As2": -1.25}, "mean_basin_volumes_Å3": {"Sr": 19.3, "Zn": 14.3, "As": 29.4}}, "structure": {"cell": {"a": 22.167, "b": 4.033, "c": 4.14}, "sites": [["Sr", "4c", 0.111, 0.25, 0.2072], ["Zn", "4c", 0.25, 0.25, 0.7063], ["As", "4c", 0.0024, 0.25, 0.6928], ["As", "4c", 0.3197, 0.25, 0.2065]], "relaxed_in": "r²SCAN", "starting_structure": "a guess, made by putting other elements into another crystal's structure, and relaxing or resizing it with learned potentials"}, "ground_state": {"method": "r²SCAN", "program": "our DFT code", "energy_above_hull_meV_per_atom": 23, "magnetic_order": "none"}, "notes_on_the_results": {"notes": ["The remaining notes are on the crystal's structure and ground state.", "The ground state's bands, in r²SCAN, touch or overlap only slightly, and that functional can close a real gap."]}, "run_times": {"this_property": ["Our DFT code, r²SCAN single point with Bader charges (16 atoms, 100 k-points): 67 s on 4 vCPUs (Intel Xeon)."]}}